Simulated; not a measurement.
{"property": "segregation of a dopant, solute or vacancy to a planar fault", "host": "SiC", "host_structure": "4H", "fault": "double Shockley stacking fault (6,2) on (0 0 0 1)", "guest": "O on a site of Si, neutral", "series": ["Guests on sites of Si at the double Shockley stacking fault (6,2) on (0 0 0 1) in 4H-SiC"], "definition": "A segregation energy is that of the cell with the guest at a site, less that with it at the reference, 13.5 Å from the fault's middle. A negative one means that the fault binds the guest. The fault's numbers are Zhdanov's, counted towards the Si face. The record is for this charge alone, which needn't be the stable one. The perfect crystal has two unlike sites, and the reference is the lower, which is hexagonal. Far from the fault the cubic one lies 0.016 eV higher in r²SCAN, and that much of such a site's energy isn't the fault's doing.", "method": "r²SCAN, with plane waves and PAW, in a fixed periodic cell of 288 sites, in which the faults lie 30 Å apart and the guest 10.7 Å from its images. The learned potential PET-MAD, which knows no charge, relaxed 24 starts, with the guest or its neighbours pushed off each site. r²SCAN relaxed every atom, from each ideal site and from a form off it, and from six pushes of the guest or a neighbour, shaken and without symmetry. The plane waves faded out smoothly about a cutoff of 540 eV, with Gaussian smearing of 0.01 eV, and energies are taken to zero width. The k-mesh was 2×2×1, shifted off Γ. The DFT code's search for lower electronic states ran on each final structure, and included magnetic ones. HSE06 and PBEsol repeated the main sites as single points on r²SCAN's structures, at 510 and 510 eV. The structures were scaled by 1.000 for PBEsol, which brings the pure host to that functional's own volume. There is no spin–orbit coupling, and no vibration or temperature. Neighbours are listed out to 2.30 Å, or to 1.22 times the nearest one's distance if that is more.", "known_errors": "No segregation energy has been checked against a measurement. Wider or longer cells moved ten guests' energies by 0.003 eV (3%) on average, and at most by 0.019. A search with about three times the starts, and harder shakes, changed one of 32 cases drawn at random by over 0.01 eV: an interstitial H, by 0.08. None of those guests had a lone pair.", "doubts": ["Some of these results are doubtful; see the notes after them."], "segregation_energy_on_the_site_nearest_the_fault's_middle_eV": {"r2SCAN": -0.015, "HSE06": -0.013, "PBEsol": -0.022}, "agreement": "The methods agree on the sign. They span 0.009, or 54% of their mean size.", "lowest_site_near_the_fault": {"height_ang": 1.57, "segregation_energy_eV": {"r2SCAN": -0.016, "HSE06": -0.014, "PBEsol": -0.025}}, "sites": [{"height_ang": -0.95, "segregation_energy_eV": {"r2SCAN": -0.015, "HSE06": -0.013, "PBEsol": -0.022}, "r2SCAN": {"without_the_guest": {"stacking": "cubic", "neighbours_ang": "3 C at 1.884, 1 C at 1.889", "bader_charge_e": 2.89}, "neighbours_ang": "2 C at 1.551", "move_off_the_site_ang": 0.47, "bader_charge_e": -0.85, "moment_muB": -0.0, "gap_on_a_mesh_that_misses_the_band_edges_eV": 1.68}}, {"height_ang": 1.57, "segregation_energy_eV": {"r2SCAN": -0.016, "HSE06": -0.014, "PBEsol": -0.025}, "r2SCAN": {"without_the_guest": {"stacking": "cubic", "neighbours_ang": "3 C at 1.884, 1 C at 1.889", "bader_charge_e": 2.89}, "neighbours_ang": "2 C at 1.550", "move_off_the_site_ang": 0.47, "bader_charge_e": -0.85, "moment_muB": 0.0, "gap_on_a_mesh_that_misses_the_band_edges_eV": 1.66}}, {"height_ang": -3.46, "segregation_energy_eV": {"r2SCAN": -0.001}, "r2SCAN": {"without_the_guest": {"stacking": "cubic", "neighbours_ang": "3 C at 1.884, 1 C at 1.889", "bader_charge_e": 2.89}, "neighbours_ang": "2 C at 1.557", "move_off_the_site_ang": 0.46, "bader_charge_e": -0.84, "moment_muB": 0.0, "gap_on_a_mesh_that_misses_the_band_edges_eV": 1.64}}, {"height_ang": 4.08, "segregation_energy_eV": {"r2SCAN": 0.002}, "r2SCAN": {"without_the_guest": {"stacking": "cubic", "neighbours_ang": "4 C at 1.885", "bader_charge_e": 2.89}, "neighbours_ang": "2 C at 1.557", "move_off_the_site_ang": 0.46, "bader_charge_e": -0.84, "moment_muB": 0.0, "gap_on_a_mesh_that_misses_the_band_edges_eV": 1.56}}, {"height_ang": -13.54, "role": "the reference", "stands_at_eV": 0.0, "r2SCAN": {"without_the_guest": {"stacking": "hexagonal", "neighbours_ang": "3 C at 1.886, 1 C at 1.894", "bader_charge_e": 2.89}, "neighbours_ang": "1 C at 1.549, 1 C at 1.556", "move_off_the_site_ang": 0.46, "bader_charge_e": -0.85, "moment_muB": 0.0, "gap_on_a_mesh_that_misses_the_band_edges_eV": 1.7}}, {"height_ang": 14.16, "segregation_energy_eV": {"r2SCAN": 0.016}, "r2SCAN": {"without_the_guest": {"stacking": "cubic", "neighbours_ang": "4 C at 1.885", "bader_charge_e": 2.9}, "neighbours_ang": "2 C at 1.549", "move_off_the_site_ang": 0.45, "bader_charge_e": -0.85, "moment_muB": 0.0, "gap_on_a_mesh_that_misses_the_band_edges_eV": 1.66}}], "relaxation_volume_at_the_reference_from_the_cell's_pressure_r2SCAN_ang3": 1.1, "clean_fault_r2SCAN": {"energy_mJ_per_m2": -0.4, "expansion_along_the_normal_ang": -0.014, "volume_for_each_site_ang3": 10.33}, "perfect_crystal_r2SCAN": {"space_group": "P6_3mc (186)", "unstrained_cell_to_which_the_indices_refer": {"a_ang": 3.078, "b_ang": 3.078, "c_ang": 10.076, "alpha": 90.0, "beta": 90.0, "gamma": 120.0}, "bulk_modulus_at_fixed_shape_and_sites_GPa": 227, "unstrained_gap_eV": 2.61}, "structures_r2SCAN": {"about": "The atoms are those nearest the guest, in Å from it, with z along the fault's normal.", "cell_ang": [[9.233, -5.331, 0.0], [0.0, 10.661, 0.0], [-1.539, 0.888, 30.215]], "at_a_height_of_-0.95_ang": ["O 0.000 0.000 0.000", "C 0.184 0.106 1.534", "C -1.185 -0.684 -0.733", "C 2.083 -0.812 -0.999", "C 0.338 2.210 -0.999", "Si -1.206 -2.504 -0.240", "Si -2.771 0.208 -0.240", "Si 0.290 -1.641 2.237", "Si -1.276 1.072 2.237", "Si 1.806 1.043 2.145", "Si -1.137 -0.657 -2.714", "Si 1.875 -2.488 -0.280", "Si -1.217 2.868 -0.280", "C -1.243 -2.518 1.633", "C -2.802 0.183 1.633", "Si 1.886 2.871 -0.290", "Si 3.430 0.198 -0.290", "Si 1.900 -0.688 -2.817", "Si 0.354 1.989 -2.817"], "at_the_reference": ["O 0.000 0.000 0.000", "C -1.184 -0.684 -0.727", "C 0.191 0.110 1.541", "C 0.334 2.212 -0.983", "C 2.083 -0.817 -0.983", "Si -1.294 -0.747 2.282", "Si -1.206 -2.502 -0.222", "Si -2.770 0.206 -0.222", "Si 0.277 1.939 2.184", "Si 1.818 -0.729 2.184", "Si -1.141 -0.659 -2.704", "Si 1.874 -2.499 -0.272", "Si -1.227 2.872 -0.272", "C -1.243 -2.515 1.658", "C -2.800 0.181 1.658", "Si 1.886 2.864 -0.269", "Si 3.423 0.201 -0.269", "Si 0.350 1.988 -2.803", "Si 1.897 -0.691 -2.803"]}, "notes_on_the_results": {"doubts": ["Though O has no moment, these aren't closed shells, as two carbon atoms beside it carry opposite moments of about 0.5 μB."]}, "run_times": ["r²SCAN relaxation of the perfect crystal, in the DFT code (8 atoms): 12 s on 8 vCPUs (AMD EPYC).", "r²SCAN relaxation of a fault, with single points of it and of the perfect crystal, in the DFT code (24 atoms): 54 s on 16 vCPUs (AMD EPYC).", "a search of a guest's sites and forms on the learned potential PET-MAD (288 atoms): 152 s on 16 vCPUs (Intel Xeon).", "r²SCAN runs of the wide cell without a guest, in the DFT code, 2 runs (288 atoms): 21 to 132 s each on 16 vCPUs (AMD EPYC).", "r²SCAN relaxation and single point of a guest at one site, in the DFT code, 48 runs (288 atoms): 957 to 3,059 s each on 16 vCPUs (AMD EPYC, AMD EPYC 9755, Intel Xeon 6975P-C, Intel Xeon Platinum 8488C).", "HSE06 single points on r²SCAN's structures, in the DFT code (288 atoms): 55 s on one H100.", "PBEsol search for the perfect crystal's volume, in the DFT code (8 atoms): 4 s on 8 vCPUs (AMD EPYC).", "PBEsol single points on r²SCAN's structures, in the DFT code, 3 runs (288 atoms): 356 to 422 s each on 16 vCPUs (AMD EPYC 9755)."]}